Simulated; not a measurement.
{"material": "I-4 Ni₃P(101) on P2₁2₁2₁ As₂O₅(110)", "family": "metals on semiconductors and insulators", "design": {"substrate": "As2O5", "film": "Ni3P", "fit": 1}, "method": "One abrupt interface between two stoichiometric slabs in vacuum, at 0 K, with the film strained to the substrate. Indices are on the axes of each space group's standard setting. Each crystal was relaxed beforehand in r²SCAN+rVV10 in VASP. The learned potential PET-MAD ranked its faces and endings, and with D3 chose the arrangement, and but for magnetic metals and some other magnets set the film's thinning and inner displacements and each slab's far face, which DFT holds as they are. r²SCAN+rVV10 in our DFT code (PAW, 480 eV, dipole correction) relaxed up to 6 Å on each side of the interface, and the same atoms of each slab alone, for up to three pairs of endings. The values are those of the pair with the highest work of separation less the cost of its two cuts, which is the potential's less what the bare slabs gain in DFT. Band edges are those of the unstrained bulk crystals in HSE06, plus any spin–orbit shift from r²SCAN in VASP, lined up by the atoms' potentials in each slab's middle, and followed to the interface along any field there.", "check_against_measurements": {"summary": "The barriers were compared with published measurements on 249 pairs, whatever face was measured and with a pair's two barriers related by its measured gap, and were 0.45 eV off for electrons and 0.53 for holes (root mean square), with the largest misses on wide gaps. Their differences between two substrates under one metal beat predicting none, though for electrons only narrowly without the gaps of over 5 eV, but those between two metals on one substrate didn't: they were 0.44 eV off against 0.38, though 70% of those measured at 0.2 eV or more had the right sign. The works were compared with those of 62 pairs, mostly from liquid drops on ceramics or glass and then raised by 28% (the median by which the solid metals' calculated surface energies exceed their liquids' measured surface tensions), and were 0.76 J/m² too high on average, most of all on nitrides, SiC and diamond, and their differences were worse than predicting none (1.04 against 0.54 J/m²). The dipole is unchecked. Where two metals' barriers were calculated to differ by 0.65 eV or more, the measured difference was typically a third of that, so a ranking of metals is the calculation's, and may not hold in real contacts. The 25 electron barriers that were calculated at 0.6 eV or less, with 1.5 eV or more for holes, were 0.5 eV too low on average. About a fifth of the library was added after this comparison: most of its magnets, ordered alloys and semimetals, every crystal of over 24 atoms, and those with Pr, Nd or a noble gas. Eleven electron barriers with those metals, seven of them Cr's, were then 0.77 eV off, or 0.43 without Cr on BN, which was 2.2 eV too low. Three more were stopped unfinished.", "properties": {"electron barrier": {"bar": "missed, with an error in a change of substrate of 0.63 eV, against a bar of 0.40 and 1.31 for predicting no change", "least_change_taken_as_resolved": "0.65 eV"}, "hole barrier": {"bar": "missed, with an error in a change of substrate of 0.80 eV, against a bar of 0.40 and 1.71 for predicting no change", "least_change_taken_as_resolved": "0.8 eV"}}, "failed": {"a barrier's change between two metals on one substrate": "an error of 0.44 eV, against a bar of 0.40 and 0.38 for predicting no change", "work of separation": "an error in a change of 1.04 J/m², against a bar of 0.45 and 0.54 for predicting no change"}}, "known_limit": "Against measurements of liquid metals on crystals with a gap, this method's works of separation did worse than predicting no change. They are those of ideal, clean faces, and can be many times the measured ones, above all on diamond, SiC and nitrides.", "warnings": ["Only those faces of As₂O₅ that have small cells were tried, so it may have one of lower energy.", "Nothing tests how far the two crystals would react in time, or whether this interface could be grown. Other faces, endings or oxygen contents can give very different values."], "caution": "Some of these results are doubtful; see the notes after them.", "substrate": {"formula": "As2O5", "space_group": "P2_12_12_1", "lattice_lengths_A": [4.635, 8.477, 8.655], "face": "(110)", "cells_in_the_ending": 1, "outer_planes_before_relaxing": "AsO, O₂ at 0.4 Å, AsO₃ at 1.2 Å, AsO₃ at 1.4 Å (the cut goes through a plane of As₂O₄, and leaves it partly filled, with AsO)", "on_the_relaxed_bare_face": "each element's outermost atom lies at a depth of 0.0 Å for As and 0.2 Å for O", "hse06_gap_eV": 3.79, "r2scan_rvv10_gap_without_spin_orbit_coupling_eV": 2.52, "spin_orbit_coupling_included": true, "bare_ionisation_energy_eV": 8.75, "bare_electron_affinity_eV": 4.96}, "film": {"formula": "Ni3P", "space_group": "I-4", "lattice_lengths_A": [8.844, 8.844, 4.317], "face": "(101)", "cells_in_the_ending": 1, "outer_planes_before_relaxing": "NiP, Ni₃ at 0.7 Å, Ni₂ at 1.2 Å, P at 1.7 Å", "on_the_relaxed_bare_face": "each element's outermost atom lies at a depth of 0.0 Å for P and 0.4 Å for Ni", "note": "The lattice lengths are the unstrained crystal's, and the bare levels the strained film's.", "bare_work_function_eV": 5.04}, "fit": "2 cells of Ni₃P(101) on 1 of As₂O₅(110), with [010] along [001], in 83.6 Å² and 236 atoms; the film is strained by −1.8% and −2.1% in the plane and +2.5% along its normal", "values": {"electron_barrier_eV": 0.21, "hole_barrier_eV": 3.58, "work_of_separation_J_per_m2": 1.7, "shortest_distance_across_A": 1.64, "interface_dipole_eV": -0.14}, "standard_errors": {"work_of_separation_J_per_m2": 0.04, "electron_barrier_eV": 0.5, "hole_barrier_eV": 0.5, "interface_dipole_eV": 0.55, "shortest_distance_across_A": 0.11}, "definitions": {"electron_barrier_eV": "The substrate's conduction edge less the Fermi level.", "hole_barrier_eV": "The Fermi level less the substrate's valence edge.", "work_of_separation_J_per_m2": "The energy to part the interface into two relaxed slabs, with the film still strained.", "shortest_distance_across_A": "The shortest distance between an atom of the substrate and one of the film.", "interface_dipole_eV": "How far joining raises the film's levels against the substrate's, from where a common vacuum level puts them.", "standard_errors": "Rough allowances for tied endings, a field in a slab, charge in r²SCAN's bands or a semimetal's gap on the k-mesh. They aren't statistical, and leave out the method's own error."}, "search": ["the learned potential PET-MAD, with D3's dispersion, relaxed 96 placings of 3 pairs of endings, and has a work of separation of 2.02 J/m² for this one", "As₂O₅ ends, before relaxing and in one cell of its face, in AsO, O₂ at 0.4 Å, AsO₃ at 1.2 Å, AsO₃ at 1.4 Å (the cut goes through a plane of As₂O₄, and leaves it partly filled, with AsO)", "Ni₃P ends, before relaxing and in one cell of its face, in NiP, Ni₃ at 0.7 Å, Ni₂ at 1.2 Å, P at 1.7 Å"], "other_endings": ["in the same DFT with Ni₃P ending in Ni₃, P at 0.3 Å, NiP at 0.7 Å, Ni₂ at 1.2 Å, which ranks 0.02 J/m² behind: electron barrier 1.13 eV, hole barrier 2.66 eV, dipole −1.17 eV and work of separation 1.77 J/m², with a bare work function of 4.92 eV for Ni₃P and Ni–O nearest across (its joined cell's furthest atom, of Ni, moved 0.95 Å; less sure, for the start of a reaction or of mixing)", "in the same DFT with Ni₃P ending in Ni₂, P at 0.6 Å, Ni₃ at 1.2 Å, P at 1.4 Å (the cut goes through a plane of Ni₃, and leaves it partly filled, with Ni₂), which ranks 0.11 J/m² behind: electron barrier 0.70 eV, hole barrier 3.09 eV, dipole −0.86 eV and work of separation 1.79 J/m², with a bare work function of 4.80 eV for Ni₃P and P–O nearest across (its joined cell's furthest atom, of Ni, moved 1.51 Å; less sure, for a rearranged joined cell and the start of a reaction or of mixing)", "another pair of endings ties with the first, in this ranking or in the potential's alone, so its values could have come first"], "bonding": "shortest distance across 1.64 Å (P–O, the film's atom first); contacts within 1.17 times their covalent radii and 0.7 Å of both atoms' shortest: P–O 1.2 per nm² at 1.64 Å, Ni–O 8.4 per nm² at 1.88–2.12 Å, Ni–As 1.2 per nm² at 2.22 Å, P–As 1.2 per nm² at 2.53 Å", "structure": {"cell_A": [[8.655, 0.0, 0.0], [0.0, 9.662, 0.0], [0.0, 0.0, 46.08]], "symbols": "As O O O O O As O O O As O As O O As O As O O O As O O O O O As As O O O O O As O O O As O As O O As O As O O O As O O O O O As As O O O O O As O O O As O As O O As O As O O O As O O O O O As As O O O O O As O O O As O As O O As O As O O O As O O O O O As As O O O O O As O O O As O As O O As O As O O O As O O O O O As Ni Ni Ni P P Ni Ni Ni P Ni Ni Ni Ni Ni Ni P Ni Ni Ni P P Ni Ni Ni P Ni Ni Ni Ni Ni Ni P Ni Ni Ni P P Ni Ni Ni P Ni Ni Ni Ni Ni Ni P Ni Ni Ni P P Ni Ni Ni P Ni Ni Ni Ni Ni Ni P Ni Ni Ni P P Ni Ni Ni P Ni Ni Ni Ni Ni Ni P Ni Ni Ni P P Ni Ni Ni P Ni Ni Ni Ni Ni Ni P", "substrate_atoms": 140, "positions_from_the_learned_potential_A": [[5.04, 3.08, 6.81], [4.51, 1.38, 7.01], [1.2, 4.07, 6.95], [7.21, 9.41, 7.12], [2.13, 1.75, 7.94], [6.44, 3.09, 7.95], [3.49, 0.63, 8.25], [3.89, 3.87, 7.92], [4.54, 8.84, 8.17], [1.43, 6.36, 8.39], [2.17, 3.49, 8.08], [8.65, 6.27, 8.23], [6.3, 8.98, 8.36], [2.11, 9.11, 8.37], [6.48, 7.38, 8.98], [1.76, 7.79, 9.38], [3.82, 1.27, 9.79], [6.75, 3.48, 9.58], [6.41, 0.54, 9.62], [0.23, 8.08, 10.0], [8.39, 3.09, 9.75], [7.81, 6.53, 9.86], [2.14, 3.97, 9.74], [6.55, 5.15, 9.83], [2.94, 7.31, 10.47], [5.68, 2.78, 10.68], [0.34, 5.55, 10.82], [5.23, 0.95, 10.91], [0.85, 3.83, 11.03], [4.78, 8.91, 11.17], [1.45, 2.07, 11.2], [7.18, 7.24, 11.39], [2.22, 9.39, 11.87], [6.62, 0.8, 12.06], [3.5, 8.09, 12.11], [4.16, 1.68, 12.22], [4.53, 6.59, 12.2], [2.16, 4.39, 12.21], [2.48, 1.36, 12.32], [8.3, 3.45, 12.32], [6.2, 6.66, 12.59], [2.11, 7.18, 12.97], [6.44, 5.05, 13.02], [1.87, 5.57, 13.41], [3.96, 8.81, 13.66], [6.78, 1.23, 13.67], [6.48, 7.89, 13.74], [0.21, 5.64, 13.78], [8.45, 0.88, 13.82], [7.8, 4.15, 13.89], [2.22, 1.84, 13.91], [6.5, 2.87, 14.09], [2.88, 5.01, 14.64], [5.78, 0.5, 14.81], [0.37, 3.3, 14.91], [5.18, 8.42, 14.93], [0.85, 1.59, 15.13], [4.7, 6.71, 15.16], [1.45, 9.51, 15.25], [7.21, 5.0, 15.42], [2.18, 7.14, 15.97], [6.54, 8.17, 16.15], [3.48, 5.85, 16.17], [4.12, 9.13, 16.24], [4.53, 4.37, 16.28], [2.15, 2.12, 16.32], [2.46, 8.77, 16.39], [8.29, 1.2, 16.4], [6.2, 4.43, 16.66], [2.11, 4.96, 17.04], [6.44, 2.83, 17.09], [1.87, 3.35, 17.47], [3.96, 6.59, 17.73], [6.78, 8.67, 17.74], [6.48, 5.66, 17.81], [0.21, 3.42, 17.85], [8.45, 8.32, 17.89], [7.8, 1.93, 17.96], [2.22, 9.28, 17.97], [6.5, 0.64, 18.16], [2.88, 2.79, 18.7], [5.78, 7.94, 18.88], [0.37, 1.08, 18.97], [5.18, 6.2, 19.0], [0.85, 9.03, 19.2], [4.7, 4.48, 19.22], [1.45, 7.28, 19.32], [7.21, 2.77, 19.49], [2.18, 4.92, 20.04], [6.54, 5.94, 20.22], [3.48, 3.63, 20.23], [4.12, 6.9, 20.31], [4.53, 2.14, 20.35], [2.15, 9.56, 20.39], [2.46, 6.55, 20.45], [8.29, 8.64, 20.47], [6.2, 2.21, 20.72], [2.11, 2.73, 21.11], [6.44, 0.6, 21.16], [1.86, 1.13, 21.51], [3.97, 4.29, 21.85], [6.79, 6.47, 21.79], [6.49, 3.38, 21.91], [0.2, 1.21, 21.91], [8.48, 6.18, 21.9], [7.79, 9.39, 21.99], [2.25, 7.07, 22.06], [6.52, 8.08, 22.27], [2.87, 0.58, 22.77], [5.86, 5.68, 22.95], [0.39, 8.61, 23.04], [5.24, 3.95, 23.1], [0.84, 6.9, 23.21], [4.67, 2.26, 23.55], [1.34, 5.12, 23.41], [7.17, 0.64, 23.55], [2.09, 2.73, 23.99], [6.61, 3.64, 24.28], [3.29, 1.42, 24.32], [4.14, 4.72, 24.34], [4.43, 0.07, 24.69], [2.07, 7.34, 24.58], [2.49, 4.35, 24.35], [8.14, 6.58, 24.4], [6.14, 0.34, 24.82], [1.91, 0.49, 25.14], [6.37, 8.46, 25.49], [1.84, 8.56, 25.76], [3.58, 2.19, 26.09], [6.74, 3.43, 25.98], [6.45, 1.55, 25.99], [0.2, 8.55, 26.32], [8.51, 3.34, 26.08], [7.61, 7.18, 25.92], [2.3, 4.61, 26.0], [6.34, 5.08, 26.37], [2.8, 8.35, 27.13], [6.32, 3.2, 27.81], [0.46, 5.98, 26.93], [0.94, 4.33, 27.09], [8.15, 7.82, 39.27], [3.3, 0.11, 39.19], [5.86, 6.53, 38.8], [1.22, 9.09, 38.99], [4.9, 8.42, 38.64], [1.21, 5.69, 38.4], [2.84, 7.58, 38.26], [3.83, 5.24, 38.04], [3.49, 1.64, 37.71], [6.65, 8.41, 37.3], [0.69, 7.9, 37.1], [1.9, 0.31, 36.77], [4.57, 7.03, 36.63], [4.29, 9.48, 36.54], [2.14, 5.92, 36.16], [2.69, 8.0, 36.02], [4.04, 4.66, 35.51], [3.37, 1.98, 35.5], [5.95, 8.42, 34.93], [5.57, 6.18, 34.91], [4.95, 0.63, 34.54], [1.2, 7.58, 34.47], [2.84, 9.54, 34.35], [3.74, 7.14, 34.22], [7.84, 8.33, 33.76], [2.4, 5.39, 33.28], [0.67, 0.1, 33.14], [6.26, 6.98, 32.89], [4.57, 8.87, 32.76], [4.27, 1.68, 32.64], [2.14, 7.74, 32.18], [2.68, 0.17, 32.1], [4.01, 6.46, 31.5], [3.36, 3.82, 31.5], [1.66, 5.42, 30.83], [5.56, 8.02, 31.03], [0.64, 7.33, 30.53], [1.21, 9.42, 30.54], [2.83, 1.66, 30.46], [3.76, 8.94, 30.34], [3.5, 5.34, 29.55], [2.38, 7.3, 29.2], [4.95, 6.87, 29.24], [6.21, 8.93, 29.11], [4.64, 1.07, 28.95], [0.06, 8.61, 28.55], [2.47, 0.15, 28.39], [3.2, 2.02, 27.63], [3.82, 2.99, 39.27], [7.62, 4.94, 39.19], [1.53, 1.7, 38.8], [5.55, 4.26, 38.99], [0.57, 3.59, 38.64], [5.54, 0.86, 38.4], [7.16, 2.75, 38.26], [8.16, 0.41, 38.04], [7.82, 6.47, 37.71], [2.32, 3.58, 37.3], [5.02, 3.07, 37.1], [6.23, 5.14, 36.77], [0.24, 2.2, 36.63], [8.62, 4.65, 36.54], [6.47, 1.09, 36.16], [7.01, 3.17, 36.02], [8.37, 9.5, 35.51], [7.7, 6.81, 35.5], [1.62, 3.59, 34.93], [1.24, 1.35, 34.91], [0.62, 5.46, 34.54], [5.52, 2.75, 34.47], [7.17, 4.71, 34.35], [8.07, 2.3, 34.22], [3.51, 3.49, 33.76], [6.76, 0.56, 33.36], [4.99, 4.93, 33.14], [1.9, 2.19, 32.85], [0.27, 4.04, 32.7], [8.65, 6.5, 32.59], [6.47, 2.92, 32.21], [7.02, 4.99, 32.1], [8.38, 1.68, 31.52], [7.72, 8.67, 31.53], [5.97, 0.65, 31.08], [1.23, 3.16, 30.88], [4.92, 2.5, 30.62], [5.51, 4.63, 30.54], [7.14, 6.53, 30.52], [8.08, 4.2, 30.31], [7.83, 0.52, 29.72], [6.78, 2.37, 29.43], [0.76, 1.79, 29.14], [2.12, 3.72, 28.86], [0.13, 6.11, 28.81], [4.49, 3.52, 28.6], [6.44, 5.05, 28.24], [6.92, 7.12, 28.29]], "relaxed_positions_A": [[5.04, 3.08, 6.81], [4.51, 1.38, 7.01], [1.2, 4.07, 6.95], [7.21, 9.41, 7.12], [2.13, 1.75, 7.94], [6.44, 3.09, 7.95], [3.49, 0.63, 8.25], [3.89, 3.87, 7.92], [4.54, 8.84, 8.17], [1.43, 6.36, 8.39], [2.17, 3.49, 8.08], [8.65, 6.27, 8.23], [6.3, 8.98, 8.36], [2.11, 9.11, 8.37], [6.48, 7.38, 8.98], [1.76, 7.79, 9.38], [3.82, 1.27, 9.79], [6.75, 3.48, 9.58], [6.41, 0.54, 9.62], [0.23, 8.08, 10.0], [8.39, 3.09, 9.75], [7.81, 6.53, 9.86], [2.14, 3.97, 9.74], [6.55, 5.15, 9.83], [2.94, 7.31, 10.47], [5.68, 2.78, 10.68], [0.34, 5.55, 10.82], [5.23, 0.95, 10.91], [0.85, 3.83, 11.03], [4.78, 8.91, 11.17], [1.45, 2.07, 11.2], [7.18, 7.24, 11.39], [2.22, 9.39, 11.87], [6.62, 0.8, 12.06], [3.5, 8.09, 12.11], [4.16, 1.68, 12.22], [4.53, 6.59, 12.2], [2.16, 4.39, 12.21], [2.48, 1.36, 12.32], [8.3, 3.45, 12.32], [6.2, 6.66, 12.59], [2.11, 7.18, 12.97], [6.44, 5.05, 13.02], [1.87, 5.57, 13.41], [3.96, 8.81, 13.66], [6.78, 1.23, 13.67], [6.48, 7.89, 13.74], [0.21, 5.64, 13.78], [8.45, 0.88, 13.82], [7.8, 4.15, 13.89], [2.22, 1.84, 13.91], [6.5, 2.87, 14.09], [2.88, 5.01, 14.64], [5.78, 0.5, 14.81], [0.37, 3.3, 14.91], [5.18, 8.42, 14.93], [0.85, 1.59, 15.13], [4.7, 6.71, 15.16], [1.45, 9.51, 15.25], [7.21, 5.0, 15.42], [2.18, 7.14, 15.97], [6.54, 8.17, 16.15], [3.48, 5.85, 16.17], [4.12, 9.13, 16.24], [4.53, 4.37, 16.28], [2.15, 2.12, 16.32], [2.46, 8.77, 16.39], [8.29, 1.2, 16.4], [6.2, 4.43, 16.66], [2.11, 4.96, 17.04], [6.44, 2.83, 17.09], [1.87, 3.35, 17.47], [3.96, 6.59, 17.73], [6.78, 8.67, 17.74], [6.48, 5.66, 17.81], [0.21, 3.42, 17.85], [8.45, 8.32, 17.89], [7.8, 1.93, 17.96], [2.22, 9.28, 17.97], [6.5, 0.64, 18.16], [2.88, 2.79, 18.7], [5.78, 7.94, 18.88], [0.37, 1.08, 18.97], [5.18, 6.2, 19.0], [0.85, 9.03, 19.2], [4.7, 4.48, 19.22], [1.45, 7.28, 19.32], [7.21, 2.77, 19.49], [2.18, 4.92, 20.04], [6.54, 5.94, 20.22], [3.48, 3.63, 20.23], [4.12, 6.9, 20.31], [4.53, 2.14, 20.35], [2.15, 9.56, 20.39], [2.46, 6.55, 20.45], [8.29, 8.64, 20.47], [6.2, 2.21, 20.72], [2.11, 2.73, 21.11], [6.44, 0.6, 21.16], [1.87, 1.13, 21.53], [3.98, 4.31, 21.82], [6.82, 6.46, 21.8], [6.49, 3.4, 21.88], [0.21, 1.21, 21.89], [8.5, 6.18, 21.88], [7.8, 9.39, 22.02], [2.26, 7.08, 22.05], [6.53, 8.08, 22.24], [2.9, 0.58, 22.74], [5.86, 5.68, 22.93], [0.41, 8.6, 23.02], [5.25, 3.94, 23.1], [0.86, 6.89, 23.23], [4.68, 2.26, 23.49], [1.39, 5.12, 23.37], [7.18, 0.62, 23.53], [2.11, 2.73, 23.95], [6.61, 3.65, 24.27], [3.32, 1.42, 24.32], [4.14, 4.72, 24.32], [4.46, 0.07, 24.63], [2.08, 7.35, 24.55], [2.49, 4.34, 24.35], [8.18, 6.54, 24.38], [6.16, 0.3, 24.83], [1.91, 0.5, 25.06], [6.38, 8.39, 25.4], [1.86, 8.59, 25.72], [3.64, 2.19, 26.02], [6.76, 3.45, 25.98], [6.49, 1.51, 25.96], [0.21, 8.55, 26.27], [8.51, 3.37, 26.03], [7.63, 7.11, 25.93], [2.3, 4.6, 26.0], [6.4, 5.14, 26.36], [2.84, 8.43, 27.05], [6.33, 3.22, 27.8], [0.49, 5.99, 26.97], [0.92, 4.32, 27.13], [8.12, 7.79, 39.34], [3.27, 0.08, 39.26], [5.83, 6.5, 38.87], [1.2, 9.06, 39.06], [4.88, 8.39, 38.7], [1.19, 5.66, 38.46], [2.81, 7.55, 38.32], [3.81, 5.21, 38.11], [3.47, 1.61, 37.77], [6.63, 8.38, 37.36], [0.67, 7.87, 37.16], [1.88, 0.28, 36.83], [4.54, 7.0, 36.7], [4.27, 9.45, 36.6], [2.12, 5.89, 36.22], [2.66, 7.97, 36.09], [4.02, 4.63, 35.57], [3.35, 1.95, 35.56], [5.93, 8.39, 34.99], [5.54, 6.15, 34.97], [4.93, 0.6, 34.61], [1.17, 7.55, 34.54], [2.82, 9.51, 34.41], [3.72, 7.1, 34.28], [7.81, 8.29, 33.82], [2.37, 5.35, 33.33], [0.64, 0.1, 33.19], [6.23, 6.97, 32.95], [4.53, 8.85, 32.8], [4.24, 1.64, 32.68], [2.12, 7.73, 32.26], [2.63, 0.16, 32.12], [3.98, 6.44, 31.54], [3.35, 3.78, 31.56], [1.66, 5.36, 30.88], [5.53, 8.01, 31.09], [0.61, 7.28, 30.67], [1.18, 9.34, 30.5], [2.78, 1.64, 30.46], [3.75, 8.97, 30.38], [3.47, 5.32, 29.56], [2.38, 7.29, 29.38], [4.93, 6.87, 29.28], [6.18, 8.95, 29.17], [4.64, 1.09, 28.97], [0.06, 8.83, 28.36], [2.44, 0.18, 28.38], [3.22, 2.03, 27.6], [3.79, 2.96, 39.34], [7.6, 4.91, 39.26], [1.5, 1.67, 38.87], [5.53, 4.23, 39.06], [0.55, 3.56, 38.7], [5.52, 0.83, 38.46], [7.14, 2.72, 38.32], [8.14, 0.38, 38.11], [7.8, 6.44, 37.77], [2.3, 3.54, 37.36], [4.99, 3.04, 37.16], [6.21, 5.11, 36.83], [0.22, 2.17, 36.7], [8.6, 4.62, 36.6], [6.44, 1.06, 36.22], [6.99, 3.14, 36.09], [8.34, 9.46, 35.57], [7.68, 6.78, 35.56], [1.6, 3.56, 34.99], [1.21, 1.32, 34.97], [0.6, 5.43, 34.61], [5.5, 2.72, 34.54], [7.14, 4.68, 34.41], [8.05, 2.27, 34.28], [3.49, 3.46, 33.82], [6.72, 0.54, 33.41], [4.96, 4.92, 33.19], [1.88, 2.17, 32.91], [0.22, 4.0, 32.73], [8.62, 6.44, 32.65], [6.42, 2.9, 32.25], [6.98, 4.96, 32.12], [8.36, 1.66, 31.57], [7.68, 8.65, 31.6], [5.95, 0.65, 31.13], [1.21, 3.15, 30.91], [4.89, 2.49, 30.65], [5.48, 4.61, 30.54], [7.11, 6.52, 30.55], [8.07, 4.2, 30.3], [7.82, 0.49, 29.79], [6.76, 2.36, 29.46], [0.69, 1.79, 29.17], [2.13, 3.67, 28.87], [0.15, 6.26, 28.85], [4.5, 3.52, 28.57], [6.46, 5.1, 28.24], [6.91, 7.18, 28.36]], "largest_force_eV_per_A": 0.057}, "notes_on_the_results": {"warnings": ["As₂O₅'s bare levels, and so the dipole, are those of its partly filled plane, and may be far from a real surface's. So may the line-up, where the crystals hardly bond.", "The Fermi level has reached r²SCAN's own conduction band, whose carriers hold it back, so the barriers are less sure. The edges are read just behind the relaxed atoms.", "The crystals have begun to react or mix, and the values include that. These atoms have lost at least half of their shortest bonds to their own crystal, and are bonded to the other: 1 O of As₂O₅ (from As to Ni)."]}, "run_times": ["structure search with the learned potential PET-MAD and D3 (236 atoms): 1,467 s on 16 vCPUs (Intel Xeon).", "r²SCAN+rVV10 potentials and edges of a bulk crystal in our DFT code (28 atoms): 23 s on 16 vCPUs (Intel Xeon).", "HSE06 band edges of a bulk crystal in our DFT code (28 atoms): 14 s on 60 vCPUs (AMD EPYC).", "r²SCAN+rVV10 relaxation of a slab in our DFT code, 7 runs (96 to 236 atoms): 141 to 2,809 s each on 16 vCPUs (AMD EPYC, Intel Xeon).", "r²SCAN+rVV10 single point of a slab in our DFT code, 3 runs (236 atoms): 347 to 579 s each on 60 vCPUs (AMD EPYC, Intel Xeon).", "r²SCAN+rVV10 single point of a slab in our DFT code, 4 runs (96 to 140 atoms): 143 to 251 s each on 16 vCPUs (AMD EPYC, Intel Xeon)."]}